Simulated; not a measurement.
{"series": "Defects on a site of Al in α-Al2O3, at the charge +2", "what_changes": "the guest", "about": "These values are gathered from the members' own records, and the series may have further members that aren't given here. A pair of members is compared in the methods that have both. The methods disagree on it if two put it in opposite orders, each by more than any stated margin, and it's otherwise too close to tell if one is within that margin. Signs are counted likewise. A percentage is null where the mean size is within the margin. Agreement between methods doesn't show that they're right.", "quantities": [{"quantity": "the relaxation volume with the Fermi level tied to the conduction band's edge, in Å³", "methods_and_checks": ["Plane-wave PAW DFT, from supercells' stresses, with each method on its own lattice. Against measurements, and as a share of their mean size, HSE06 missed the volumes of 12 dopants in Si, Ge, GaAs and diamond by 20% on average, the pressure shifts of 16 levels in Si, Ge, GaAs and InP by 19%, and the traceless dipoles of 6 defects in Si and diamond by 26%, with every clear sign right. Most of those levels' shifts are largely the band's own. No other host was checked, and so no oxide or nitride."], "members": [{"member": "As on a site of Al", "HSE06": 19.0, "DD-r²SCAN": 18.3, "r²SCAN": 18.9}, {"member": "Bi on a site of Al", "HSE06": 30.0, "DD-r²SCAN": 29.0, "r²SCAN": 30.1}, {"member": "Ir on a site of Al", "HSE06": 24.4, "DD-r²SCAN": 23.9, "r²SCAN": 24.3}, {"member": "La on a site of Al", "HSE06": 36.5, "DD-r²SCAN": 36.8, "HSEsol": 35.1}, {"member": "Nb on a site of Al", "HSE06": 25.9, "DD-r²SCAN": 25.4, "r²SCAN": 25.8}, {"member": "P on a site of Al", "HSE06": 14.4, "DD-r²SCAN": 13.9, "r²SCAN": 14.3}, {"member": "Sb on a site of Al", "HSE06": 25.8, "DD-r²SCAN": 25.1, "r²SCAN": 25.7}, {"member": "Ta on a site of Al", "HSE06": 26.3, "DD-r²SCAN": 25.8, "r²SCAN": 26.0}, {"member": "W on a site of Al", "HSE06": 25.8, "DD-r²SCAN": 25.3, "r²SCAN": 25.6}], "agreement": {"margin": 0.7, "all methods": {"on_each_member's_sign": {"agree": 9, "disagree": 0}, "on_each_pair's_order": {"agree": 30, "disagree": 0, "too_close_to_tell": 6}}, "DD-r²SCAN against HSE06": {"on_each_member's_sign": {"agree": 9, "disagree": 0}, "on_each_pair's_order": {"agree": 30, "disagree": 0, "too_close_to_tell": 6}, "mean_difference": -0.511, "mean_absolute_difference_as_percent_of_the_mean_size": 2.3, "mean_absolute_difference_in_changes_between_members_as_percent_of_their_mean_size": 4.9}, "r²SCAN against HSE06": {"on_each_member's_sign": {"agree": 8, "disagree": 0}, "on_each_pair's_order": {"agree": 22, "disagree": 0, "too_close_to_tell": 6}, "mean_difference": -0.112, "mean_absolute_difference_as_percent_of_the_mean_size": 0.6, "mean_absolute_difference_in_changes_between_members_as_percent_of_their_mean_size": 2.2}}}]}